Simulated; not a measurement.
{"subject": "Diffusion of P in place of Al, with one Al vacancy, along the Σ11 (113)[1-10] symmetric tilt boundary of Al3Sc (L12)", "series": ["Vacancies, alone or with a guest, diffusing along the Σ11 (113)[1-10] symmetric tilt boundary of Al3Sc (L12), in which the moving element changes", "Diffusion of P in place of Al, with one Al vacancy, along grain boundaries of Al3Sc (L12), in which the boundary changes"], "method": "Plane-wave PAW r²SCAN, at a cutoff of 330 eV, with no spin–orbit coupling, zero-point energy, tunnelling or entropy. The periodic cell has 176 sites and one defect, 10.0 Å from its images. Its size is fixed, as are the atoms at its second boundary, 13.8 Å away. The perfect crystal's cell has 108 sites, and meshes that are about as dense. A learned potential proposed the defect's forms and the hops between them, some of several atoms at once, within about 4.5 Å of the boundary. An optimiser of ours then relaxed on r²SCAN's forces the forms that might be lowest, and the forms and saddles of the lowest routes, aiming at 0.03 eV/Å, on 4 k-points and with a Gaussian smearing of 0.25 eV. Those runs had no spin. It passed by those of the host's hops that the potential, corrected by the case's DFT results, put about 0.3 eV or more under their route's top. Hops in which atoms pass from site to site in a ring round the cell, or that take an antisite about half its width from the rest of the defect, were left out. Each relaxed hop was traced from end to end, in steps that move no atom by more than about 1 Å, so a short one may have no points but its ends and its top. No frequencies were calculated. Each energy is a single point on 18 k-points, with a search for lower electronic states, extrapolated from a smearing of 0.15 eV. There the program solves a few k-points and interpolates to the rest, and the search's trials take a coarser mesh. The other methods are such single points on r²SCAN's deciding structures, on 18 k-points, scaled to their own volume of Al3Sc: PBEsol (300 eV, lengths × 0.9961) and RPBE (300 eV, lengths × 1.0128). Lengths, charges and moments are r²SCAN's. A route is a chain of hops that carries P on without end, at least partly along the named direction, and its migration barrier is its highest point over that defect's lowest form. A guest and its vacancy or extra atom travel together, within about half the cell's width, so routes on which they part are left out. Of the host's atoms only Al was sent from site to site, so forms and routes with antisites weren't sought, though any that turned up count. They could raise or lower the barrier. Each migration barrier counts from the lowest state in its own cell, so where the boundary binds the mover it can have a higher one than the crystal and still carry more.", "known_errors": "In random cases without a gap, a second search, twice as hard and on another potential, changed the easiest direction's value by 0.03 eV on average (2% of the mean value), and by over 0.1 eV in 4 of 32, and the other direction's by 0.02 eV on average (1% of the mean value), and by over 0.1 eV in 3 of 32. In tests, mostly of metals' grain boundaries, a new search in a cell of about twice the area changed the easiest direction's value by 0.15 eV on average (8% of the mean value), and by over 0.1 eV in 7 of 12, and the other direction's by 0.13 eV on average (6% of the mean value), and by over 0.1 eV in 3 of 11. One ordered boundary or interface at 0 K isn't a real one, which is more disordered and has many routes. ", "lab_check": "Too few measurements could be compared to pass or fail our migration barriers in conducting compounds. The mean error of r²SCAN was 1.56 eV for 3 loosely measured activation energies of guests in films of TiN (205% of their size, with all of ours too high). Such measurements disagree widely, and a film may have open gaps between its grains.", "clean_boundary": {"method": "r²SCAN", "crystal": "L12", "sigma": 11, "disorientation_deg": 50.48, "energy_J_m2": 0.538, "excess_volume_A": 0.29, "work_of_separation_J_m2": 2.57, "roomiest_hole_radius_A": 2.23, "roomiest_hole_radius_in_the_bulk_A": 2.04, "repeat_in_coincidence_cells": 1, "found_by": "A search of 1,468 trials on interatomic potentials, ranked by the learned PET-MAD, varied the grains' slide, the boundary's number of atoms and its repeat, at the crystal's composition. r²SCAN relaxed the lowest candidates, and this is the lowest of those that ended soundly, or the simplest that ties with it."}, "doubts": ["At the boundary a lone Al vacancy's lowest form has antisites in r²SCAN. Those weren't sought systematically beside the guest, so the pair may be only metastable, and its values don't compare with that vacancy's."], "in_the_perfect_crystal": [{"defect": "P in place of Al, with one Al vacancy", "searched": {"PET-MAD": {"starts": 30, "forms": 9, "paths": 18}, "r²SCAN": {"forms": 3, "paths": 3, "further_tops_looked_at": 2}}, "forms": [{"form": "A", "P": {"neighbours_A": {"Sc": [2.74, 2.74, 2.78, 2.78], "Al": [2.89, 2.89, 2.93, 2.97, 2.97, 2.99, 2.99]}, "next_atom_beyond_those_A": 4.01, "Voronoi_volume_A3": 18.0, "from_the_nearest_Al_site_A": 0.05, "Bader_charge_e": -1.65}, "emptiest_Al_site_before_it_was_emptied": {"neighbours_A": {"Sc": [2.89, 2.89, 2.89, 2.89], "Al": [2.89, 2.89, 2.89, 2.89, 2.89, 2.89, 2.89, 2.89]}, "next_atom_beyond_those_A": 4.09, "Voronoi_volume_A3": 17.1}, "nearest_atom_to_that_site_now_A": 2.81, "P_to_that_A": 2.85, "over_the_lowest_form_eV": {"r²SCAN": 0.0}}, {"form": "B", "P": {"neighbours_A": {"Sc": [2.73, 2.75, 2.78, 2.78], "Al": [2.93, 2.93, 2.94, 2.94, 2.96, 2.96, 2.96, 2.96]}, "next_atom_beyond_those_A": 4.06, "Voronoi_volume_A3": 16.9, "from_the_nearest_Al_site_A": 0.02, "Bader_charge_e": -1.65}, "emptiest_Al_site_before_it_was_emptied": {"neighbours_A": {"Sc": [2.89, 2.89, 2.89, 2.89], "Al": [2.89, 2.89, 2.89, 2.89, 2.89, 2.89, 2.89, 2.89]}, "next_atom_beyond_those_A": 4.09, "Voronoi_volume_A3": 17.1}, "nearest_atom_to_that_site_now_A": 2.84, "P_to_that_A": 5.8, "over_the_lowest_form_eV": {"r²SCAN": 0.3}}, {"form": "C", "P": {"neighbours_A": {"Sc": [2.75, 2.77, 2.77, 2.77], "Al": [2.91, 2.92, 2.92, 2.94, 2.97, 2.97, 2.98, 2.98]}, "next_atom_beyond_those_A": 4.06, "Voronoi_volume_A3": 16.9, "from_the_nearest_Al_site_A": 0.03, "Bader_charge_e": -1.66}, "emptiest_Al_site_before_it_was_emptied": {"neighbours_A": {"Sc": [2.89, 2.89, 2.89, 2.89], "Al": [2.89, 2.89, 2.89, 2.89, 2.89, 2.89, 2.89, 2.89]}, "next_atom_beyond_those_A": 4.09, "Voronoi_volume_A3": 17.1}, "nearest_atom_to_that_site_now_A": 2.84, "P_to_that_A": 4.99, "over_the_lowest_form_eV": {"r²SCAN": 0.33}}], "main_hops": [{"hop": 1, "between_forms": ["A", "A"], "atoms_that_move_A": [["P", 2.81]], "P_at_the_top": {"neighbours_A": {"Al": [2.41, 2.42, 2.82, 2.82], "Sc": [2.67, 2.67]}, "next_atom_beyond_those_A": 3.65, "Voronoi_volume_A3": 20.4, "Bader_charge_e": -1.9}, "top_over_its_two_ends_eV": {"r²SCAN": [0.77, 0.77]}, "top_over_the_lowest_form_eV": {"r²SCAN": 0.77}}, {"hop": 2, "between_forms": ["C", "B"], "atoms_that_move_A": [["Al", 2.8]], "Al_at_the_top": {"neighbours_A": {"Al": [2.54, 2.56, 3.0, 3.0], "Sc": [2.76, 2.84]}, "next_atom_beyond_those_A": 3.35, "Voronoi_volume_A3": 21.9, "Bader_charge_e": -0.68}, "top_over_its_two_ends_eV": {"r²SCAN": [0.96, 0.99]}, "top_over_the_lowest_form_eV": {"r²SCAN": 1.29}}], "lowest_route_in_any_direction": {"hops_in_a_repeat": 8, "repeat_A": 4.09, "highest_hop": 2, "migration_barrier_eV": {"r²SCAN": 1.29, "PBEsol": 1.14, "RPBE": 1.08}}}], "at_the_boundary": [{"defect": "P in place of Al, with one Al vacancy", "searched": {"PET-MAD": {"starts": 292, "forms": 281, "paths": 589}, "r²SCAN": {"forms": 38, "paths": 28, "further_tops_looked_at": 34}}, "forms": [{"form": "A", "P": {"height_A": 1.62, "neighbours_A": {"Sc": [2.63, 2.67, 2.77, 2.78], "Al": [2.7, 2.78, 2.8, 2.85, 3.24, 3.28]}, "next_atom_beyond_those_A": 3.79, "Voronoi_volume_A3": 17.8, "from_the_nearest_Al_site_A": 0.28, "Bader_charge_e": -1.88}, "emptiest_Al_site_before_it_was_emptied": {"height_A": 2.55, "neighbours_A": {"Sc": [2.86, 2.88, 2.92, 2.95], "Al": [2.87, 2.88, 2.88, 2.88, 2.91, 2.92, 2.95, 2.98]}, "next_atom_beyond_those_A": 4.08, "Voronoi_volume_A3": 17.4}, "nearest_atom_to_that_site_now_A": 2.6, "P_to_that_A": 2.71, "over_the_lowest_form_eV": {"r²SCAN": 0.0}}, {"form": "B", "P": {"height_A": 1.61, "neighbours_A": {"Sc": [2.63, 2.67, 2.76, 2.78], "Al": [2.69, 2.78, 2.81, 2.84, 3.26, 3.27]}, "next_atom_beyond_those_A": 3.8, "Voronoi_volume_A3": 17.8, "from_the_nearest_Al_site_A": 0.28, "Bader_charge_e": -1.88}, "emptiest_Al_site_before_it_was_emptied": {"height_A": 2.55, "neighbours_A": {"Sc": [2.86, 2.88, 2.92, 2.95], "Al": [2.87, 2.88, 2.88, 2.88, 2.91, 2.92, 2.95, 2.98]}, "next_atom_beyond_those_A": 4.08, "Voronoi_volume_A3": 17.4}, "nearest_atom_to_that_site_now_A": 2.6, "P_to_that_A": 2.71, "over_the_lowest_form_eV": {"r²SCAN": 0.03}}, {"form": "C", "P": {"height_A": 1.63, "neighbours_A": {"Sc": [2.65, 2.68, 2.75, 2.8], "Al": [2.73, 2.75, 2.77, 2.8]}, "next_atom_beyond_those_A": 3.27, "Voronoi_volume_A3": 17.7, "from_the_nearest_Al_site_A": 0.3, "Bader_charge_e": -1.91}, "emptiest_Al_site_before_it_was_emptied": {"height_A": 3.85, "neighbours_A": {"Sc": [2.82, 2.87, 2.88, 2.88], "Al": [2.87, 2.88, 2.89, 2.89, 2.89, 2.89, 2.94, 2.95]}, "next_atom_beyond_those_A": 4.08, "Voronoi_volume_A3": 17.0}, "nearest_atom_to_that_site_now_A": 2.61, "P_to_that_A": 2.74, "over_the_lowest_form_eV": {"r²SCAN": 0.11}}, {"form": "D", "P": {"height_A": 3.96, "neighbours_A": {"Sc": [2.61, 2.68, 2.71, 2.76], "Al": [2.82, 2.87, 2.91, 2.94, 3.06, 3.11, 3.12]}, "next_atom_beyond_those_A": 3.96, "Voronoi_volume_A3": 17.5, "from_the_nearest_Al_site_A": 0.12, "Bader_charge_e": -1.72}, "emptiest_Al_site_before_it_was_emptied": {"height_A": 3.85, "neighbours_A": {"Sc": [2.82, 2.87, 2.88, 2.88], "Al": [2.87, 2.88, 2.89, 2.89, 2.89, 2.89, 2.94, 2.95]}, "next_atom_beyond_those_A": 4.08, "Voronoi_volume_A3": 17.0}, "nearest_atom_to_that_site_now_A": 2.61, "P_to_that_A": 2.93, "over_the_lowest_form_eV": {"r²SCAN": 0.3}}, {"form": "E", "P": {"height_A": 3.94, "neighbours_A": {"Sc": [2.61, 2.68, 2.73, 2.78], "Al": [2.82, 2.88, 2.92, 2.94, 2.99, 3.12, 3.12]}, "next_atom_beyond_those_A": 3.98, "Voronoi_volume_A3": 17.6, "from_the_nearest_Al_site_A": 0.11, "Bader_charge_e": -1.72}, "emptiest_Al_site_before_it_was_emptied": {"height_A": 2.56, "neighbours_A": {"Al": [2.83, 2.83, 2.92, 2.92, 2.94, 2.94, 2.99, 2.99], "Sc": [2.87, 2.88, 2.89, 2.89]}, "next_atom_beyond_those_A": 4.07, "Voronoi_volume_A3": 17.4}, "nearest_atom_to_that_site_now_A": 2.63, "P_to_that_A": 2.94, "over_the_lowest_form_eV": {"r²SCAN": 0.31}}, {"form": "F", "P": {"height_A": 3.9, "neighbours_A": {"Sc": [2.64, 2.67, 2.72, 2.73], "Al": [2.81, 2.92, 2.98, 3.02, 3.03, 3.05, 3.09]}, "next_atom_beyond_those_A": 3.98, "Voronoi_volume_A3": 17.8, "from_the_nearest_Al_site_A": 0.1, "Bader_charge_e": -1.68}, "emptiest_Al_site_before_it_was_emptied": {"height_A": 3.85, "neighbours_A": {"Sc": [2.82, 2.87, 2.88, 2.88], "Al": [2.87, 2.88, 2.89, 2.89, 2.89, 2.89, 2.94, 2.95]}, "next_atom_beyond_those_A": 4.08, "Voronoi_volume_A3": 17.0}, "nearest_atom_to_that_site_now_A": 2.74, "P_to_that_A": 2.82, "over_the_lowest_form_eV": {"r²SCAN": 0.4}}, {"form": "G", "P": {"height_A": 2.79, "neighbours_A": {"Sc": [2.7, 2.7, 2.7, 2.7], "Al": [2.79, 2.79, 2.91, 2.91, 3.01, 3.02, 3.25, 3.25]}, "next_atom_beyond_those_A": 3.97, "Voronoi_volume_A3": 16.7, "from_the_nearest_Al_site_A": 0.23, "Bader_charge_e": -1.71}, "emptiest_Al_site_before_it_was_emptied": {"height_A": 2.56, "neighbours_A": {"Al": [2.83, 2.83, 2.92, 2.92, 2.94, 2.94, 2.99, 2.99], "Sc": [2.87, 2.88, 2.89, 2.89]}, "next_atom_beyond_those_A": 4.07, "Voronoi_volume_A3": 17.4}, "nearest_atom_to_that_site_now_A": 2.77, "P_to_that_A": 5.78, "over_the_lowest_form_eV": {"r²SCAN": 0.41}}, {"form": "H", "P": {"height_A": 3.89, "neighbours_A": {"Sc": [2.65, 2.67, 2.73, 2.74], "Al": [2.8, 2.94, 2.99, 3.01, 3.02, 3.04, 3.09]}, "next_atom_beyond_those_A": 3.99, "Voronoi_volume_A3": 17.8, "from_the_nearest_Al_site_A": 0.11, "Bader_charge_e": -1.68}, "emptiest_Al_site_before_it_was_emptied": {"height_A": 3.85, "neighbours_A": {"Sc": [2.82, 2.87, 2.88, 2.88], "Al": [2.87, 2.88, 2.89, 2.89, 2.89, 2.89, 2.94, 2.95]}, "next_atom_beyond_those_A": 4.08, "Voronoi_volume_A3": 17.0}, "nearest_atom_to_that_site_now_A": 2.75, "P_to_that_A": 2.81, "over_the_lowest_form_eV": {"r²SCAN": 0.42}}, {"form": "I", "P": {"height_A": 2.81, "neighbours_A": {"Sc": [2.7, 2.7, 2.75, 2.75], "Al": [2.77, 2.78, 2.9, 2.91, 3.01, 3.02, 3.26, 3.26]}, "next_atom_beyond_those_A": 3.95, "Voronoi_volume_A3": 16.8, "from_the_nearest_Al_site_A": 0.25, "Bader_charge_e": -1.73}, "emptiest_Al_site_before_it_was_emptied": {"height_A": 3.85, "neighbours_A": {"Sc": [2.82, 2.87, 2.88, 2.88], "Al": [2.87, 2.88, 2.89, 2.89, 2.89, 2.89, 2.94, 2.95]}, "next_atom_beyond_those_A": 4.08, "Voronoi_volume_A3": 17.0}, "nearest_atom_to_that_site_now_A": 2.78, "P_to_that_A": 4.96, "over_the_lowest_form_eV": {"r²SCAN": 0.69}}], "main_hops": [{"hop": 1, "between_forms": ["F", "H"], "atoms_that_move_A": [["P", 2.74]], "P_at_the_top": {"height_A": 3.6, "neighbours_A": {"Al": [2.42, 2.45, 2.85, 2.88], "Sc": [2.62, 2.69]}, "next_atom_beyond_those_A": 3.45, "Voronoi_volume_A3": 20.2, "Bader_charge_e": -1.9, "moment_muB": 0.01}, "top_over_its_two_ends_eV": {"r²SCAN": [0.93, 0.92]}, "top_over_the_lowest_form_eV": {"r²SCAN": 1.34}}, {"hop": 2, "between_forms": ["H", "one that isn't listed"], "atoms_that_move_A": [["Al", 2.86]], "Al_at_the_top": {"height_A": 3.57, "neighbours_A": {"Al": [2.55, 2.55, 2.86, 2.91], "Sc": [2.78, 2.81]}, "next_atom_beyond_those_A": 3.44, "Voronoi_volume_A3": 21.6, "Bader_charge_e": -0.72}, "top_over_the_lowest_form_eV": {"r²SCAN": 1.41}}, {"hop": 3, "between_forms": ["F", "one that isn't listed"], "atoms_that_move_A": [["Al", 2.87]], "Al_at_the_top": {"height_A": 3.59, "neighbours_A": {"Al": [2.54, 2.55, 2.86, 2.91], "Sc": [2.78, 2.81]}, "next_atom_beyond_those_A": 3.45, "Voronoi_volume_A3": 21.6, "Bader_charge_e": -0.73}, "top_over_the_lowest_form_eV": {"r²SCAN": 1.42}}, {"hop": 4, "between_forms": ["D", "E"], "atoms_that_move_A": [["Al", 3.05]], "Al_at_the_top": {"height_A": 3.76, "neighbours_A": {"P": [2.46], "Al": [2.55, 2.78, 2.79], "Sc": [2.8, 2.92]}, "next_atom_beyond_those_A": 3.4, "Voronoi_volume_A3": 21.3, "Bader_charge_e": 0.1}, "top_over_its_two_ends_eV": {"r²SCAN": [1.15, 1.14]}, "top_over_the_lowest_form_eV": {"r²SCAN": 1.45}}, {"hop": 5, "between_forms": ["one that isn't listed", "one that isn't listed"], "atoms_that_move_A": [["Al", 3.05]], "Al_at_the_top": {"height_A": 3.77, "neighbours_A": {"P": [2.47], "Al": [2.56, 2.77, 2.78], "Sc": [2.8, 2.93]}, "next_atom_beyond_those_A": 3.4, "Voronoi_volume_A3": 21.3, "Bader_charge_e": 0.12}, "top_over_the_lowest_form_eV": {"r²SCAN": 1.45}}, {"hop": 6, "between_forms": ["one that isn't listed", "one that isn't listed"], "atoms_that_move_A": [["Al", 2.85]], "Al_at_the_top": {"height_A": 2.32, "neighbours_A": {"P": [2.42], "Al": [2.54, 2.91, 2.92], "Sc": [2.79, 2.84]}, "next_atom_beyond_those_A": 3.45, "Voronoi_volume_A3": 21.4, "Bader_charge_e": 0.09}, "top_over_the_lowest_form_eV": {"r²SCAN": 1.49}}, {"hop": 7, "between_forms": ["one that isn't listed", "one that isn't listed"], "atoms_that_move_A": [["Al", 2.92]], "Al_at_the_top": {"height_A": 1.95, "neighbours_A": {"Al": [2.53, 2.55, 2.86, 2.89], "Sc": [2.81, 2.87]}, "next_atom_beyond_those_A": 3.46, "Voronoi_volume_A3": 21.5, "Bader_charge_e": -0.77}, "top_over_the_lowest_form_eV": {"r²SCAN": 1.53}}, {"hop": 8, "between_forms": ["I", "G"], "atoms_that_move_A": [["Al", 2.92]], "Al_at_the_top": {"height_A": 3.43, "neighbours_A": {"Al": [2.53, 2.58, 2.91, 3.01], "Sc": [2.76, 2.86]}, "next_atom_beyond_those_A": 3.4, "Voronoi_volume_A3": 22.1, "Bader_charge_e": -0.69}, "top_over_its_two_ends_eV": {"r²SCAN": [0.89, 1.16]}, "top_over_the_lowest_form_eV": {"r²SCAN": 1.58}}], "lowest_route_along_[1-10]": {"hops_in_a_repeat": 12, "repeat_A": {"[1-10]": 5.78, "[33-2]": 0.0}, "highest_hop": 5, "migration_barrier_eV": {"r²SCAN": 1.45, "PBEsol": 1.39, "RPBE": 1.27}}, "lowest_route_along_[33-2]": {"hops_in_a_repeat": 26, "repeat_A": {"[1-10]": 2.89, "[33-2]": 9.58}, "highest_hop": 8, "migration_barrier_eV": {"r²SCAN": 1.58, "PBEsol": 1.45, "RPBE": 1.38}}}], "result": {"in the perfect crystal": {"migration_barrier_eV": {"r²SCAN": 1.29, "PBEsol": 1.14, "RPBE": 1.08}}, "along [1-10]": {"migration_barrier_eV": {"r²SCAN": 1.45, "PBEsol": 1.39, "RPBE": 1.27}}, "along [33-2]": {"migration_barrier_eV": {"r²SCAN": 1.58, "PBEsol": 1.45, "RPBE": 1.38}}, "segregation_energy_eV_negative_if_bound": {"r²SCAN": -0.65, "PBEsol": -0.57, "RPBE": -0.56}, "easiest_top_over_the_lowest_state_in_the_perfect_crystal_eV": {"r²SCAN": 0.8, "PBEsol": 0.81, "RPBE": 0.72}, "easiest_direction_less_the_perfect_crystal_eV": {"r²SCAN": 0.16, "PBEsol": 0.24, "RPBE": 0.19}, "agreement": "The methods agree on the sign. In r²SCAN, PBEsol and RPBE the migration barrier is higher along the boundary. They span 0.08 eV, or 33% of the largest.", "with_the_segregation_energy_counted": {"about": "That difference plus the segregation energy is the change in the activation energy of the flux that this defect carries, while it's dilute and in equilibrium with the perfect crystal. A strongly bound one soon fills its sites, and then gains less. Another defect may carry more.", "easiest_direction_less_the_perfect_crystal_eV": {"r²SCAN": -0.49, "PBEsol": -0.33, "RPBE": -0.37}, "agreement": "The methods agree on the sign. In r²SCAN, PBEsol and RPBE that flux has a lower activation energy along the boundary. They span 0.16 eV, or 33% of the largest."}, "log10_rates": {"about": "The common logarithm of (kT/h) exp(−E/kT), per second, with that migration barrier as E. The prefactor is assumed, and entropies and correlation are left out, so it may be off by a few powers of ten. It's for a defect that is already there.", "at_100_C": {"easiest direction": {"r²SCAN": -6.7, "PBEsol": -5.9, "RPBE": -4.3, "spread": 2.4}, "perfect crystal": {"r²SCAN": -4.5, "PBEsol": -2.5, "RPBE": -1.7, "spread": 2.8}}, "at_400_C": {"easiest direction": {"r²SCAN": 2.3, "PBEsol": 2.7, "RPBE": 3.6, "spread": 1.3}, "perfect crystal": {"r²SCAN": 3.5, "PBEsol": 4.6, "RPBE": 5.1, "spread": 1.6}}}}, "structures": {"of": "P in place of Al, with one Al vacancy, at the boundary, relaxed in r²SCAN", "cell_A": [[11.5587, 0.0, 0.0], [-2.8897, 9.584, 0.0], [0.0, 0.0, 27.6791]], "boundary_at_z_A": 13.84, "symbols": "Sc Sc Sc Sc Sc Sc Al Al Al Al Al Al Al Al Al Al Al Al Al Al Al Al Al Al Sc Sc Sc Sc Sc Sc Sc Sc Sc Sc Sc Sc Sc Sc Sc Sc Sc Sc Sc Sc Sc Sc Sc Sc Sc Sc Sc Sc Sc Sc Sc Sc Sc Sc Sc Sc Sc Sc Al Al Al Al Al Al Al Al Al Al Al Al Al Al Al Al Al Al Al Al Al Al Al Al Al Al Al Al Al Al Al Al Al Al Al Al Al Al Al Al Al Al Al Al Al Al Al Al Al Al Al Al Al Al Al Al Al Al Al Al Al Al Al Al Al Al Al Al Al Al Al Al Al Al Al Al Al Al Al Al Al Al Al Al Al Al Al Al Al Al Al Al Al Al Al Al Al Al Al Al Al Al Al Al Al Al Al Al Al Al Al Al P", "lowest_form_A": [[7.22, 4.83, 0.0], [4.34, 7.4, 1.47], [4.34, 7.4, 26.21], [13.0, 4.83, 0.0], [10.11, 7.4, 1.47], [10.11, 7.4, 26.21], [8.64, 9.56, 0.0], [4.34, 4.7, 0.0], [5.81, 9.56, 0.0], [2.9, 2.57, 1.35], [5.77, 2.57, 1.35], [7.22, 7.4, 1.39], [7.22, 7.4, 26.29], [5.77, 2.57, 26.32], [2.9, 2.57, 26.32], [14.42, 9.56, 0.0], [10.11, 4.7, 0.0], [11.59, 9.56, 0.0], [8.68, 2.57, 1.35], [11.55, 2.57, 1.35], [13.0, 7.4, 1.39], [13.0, 7.4, 26.29], [11.55, 2.57, 26.32], [8.68, 2.57, 26.32], [4.33, 0.41, 2.62], [1.44, 3.05, 3.83], [4.33, 5.67, 5.05], [7.22, 8.29, 6.31], [1.43, 1.32, 7.51], [4.34, 3.94, 8.78], [7.22, 6.55, 10.02], [4.33, 9.18, 11.22], [4.01, 2.32, 12.37], [1.48, 4.65, 13.75], [4.36, 2.17, 15.3], [4.34, 9.17, 16.46], [7.23, 6.52, 17.68], [4.34, 3.91, 18.88], [1.45, 1.3, 20.14], [7.23, 8.27, 21.37], [4.34, 5.65, 22.64], [1.45, 3.04, 23.84], [4.34, 0.41, 25.06], [10.11, 0.42, 2.62], [7.22, 3.05, 3.84], [10.11, 5.67, 5.04], [13.0, 8.28, 6.32], [7.21, 1.33, 7.56], [10.1, 3.94, 8.8], [13.0, 6.58, 9.99], [10.11, 9.29, 11.29], [10.28, 2.19, 12.38], [7.24, 4.76, 13.85], [10.1, 2.16, 15.32], [10.12, 9.15, 16.44], [13.01, 6.52, 17.67], [10.12, 3.91, 18.87], [7.23, 1.29, 20.14], [13.0, 8.27, 21.37], [10.12, 5.65, 22.64], [7.23, 3.04, 23.84], [10.12, 0.41, 25.06], [5.79, 5.19, 2.56], [2.88, 5.19, 2.56], [1.44, 0.47, 2.56], [4.33, 3.05, 3.81], [5.78, 7.85, 3.86], [2.89, 7.85, 3.86], [7.22, 5.67, 5.05], [5.78, 0.88, 5.07], [2.89, 0.88, 5.06], [2.89, 3.5, 6.3], [5.78, 3.5, 6.3], [4.33, 8.29, 6.32], [4.33, 1.33, 7.52], [5.78, 6.11, 7.55], [2.89, 6.1, 7.56], [2.87, 8.74, 8.78], [5.77, 8.72, 8.78], [1.45, 3.94, 8.78], [5.73, 1.79, 10.05], [2.86, 1.78, 9.9], [4.33, 6.52, 10.07], [7.22, 9.14, 11.28], [5.78, 4.4, 11.3], [2.9, 7.01, 12.48], [5.8, 7.04, 12.51], [-0.01, -0.06, 13.89], [4.34, 4.92, 13.88], [2.91, -0.05, 13.88], [5.77, 7.01, 15.21], [2.91, 6.99, 15.19], [1.46, 2.1, 15.06], [2.88, 4.37, 16.37], [5.78, 4.39, 16.39], [7.23, 9.1, 16.41], [4.34, 6.52, 17.65], [2.88, 1.73, 17.67], [5.78, 1.73, 17.69], [1.45, 3.9, 18.88], [2.89, 8.7, 18.91], [5.79, 8.7, 18.91], [5.78, 6.08, 20.14], [2.9, 6.08, 20.14], [4.34, 1.3, 20.14], [4.34, 8.26, 21.37], [2.9, 3.48, 21.37], [5.78, 3.48, 21.37], [5.78, 0.87, 22.61], [2.89, 0.87, 22.61], [7.23, 5.66, 22.63], [2.89, 7.84, 23.82], [5.78, 7.84, 23.83], [4.34, 3.04, 23.87], [1.45, 0.46, 25.12], [2.88, 5.19, 25.12], [5.79, 5.19, 25.12], [11.57, 5.19, 2.56], [8.66, 5.2, 2.56], [7.22, 0.47, 2.56], [10.11, 3.06, 3.81], [11.56, 7.85, 3.86], [8.66, 7.85, 3.85], [13.0, 5.67, 5.06], [11.55, 0.88, 5.06], [8.66, 0.88, 5.07], [8.66, 3.5, 6.31], [11.56, 3.51, 6.31], [10.11, 8.28, 6.32], [10.09, 1.32, 7.52], [11.55, 6.12, 7.54], [8.66, 6.11, 7.54], [8.66, 8.73, 8.78], [11.54, 8.75, 8.78], [7.22, 3.94, 8.81], [11.53, 1.76, 9.9], [8.66, 1.76, 10.02], [10.11, 6.59, 10.03], [12.98, 9.18, 11.3], [11.59, 4.43, 11.21], [8.68, 4.39, 11.3], [7.19, 2.19, 12.5], [8.7, 7.01, 12.49], [11.6, 6.98, 12.46], [5.81, 0.02, 13.82], [10.14, 4.86, 13.83], [8.63, 0.03, 13.84], [11.58, 6.96, 15.17], [8.69, 6.99, 15.2], [7.24, 2.18, 15.25], [8.67, 4.38, 16.39], [11.6, 4.36, 16.36], [13.01, 9.1, 16.39], [10.13, 6.52, 17.64], [8.67, 1.73, 17.7], [11.58, 1.73, 17.68], [7.23, 3.91, 18.89], [8.67, 8.7, 18.9], [11.57, 8.7, 18.9], [11.56, 6.08, 20.14], [8.68, 6.08, 20.14], [10.12, 1.3, 20.15], [10.12, 8.26, 21.36], [8.67, 3.48, 21.37], [11.56, 3.48, 21.37], [11.56, 0.87, 22.61], [8.67, 0.87, 22.61], [13.01, 5.66, 22.63], [8.67, 7.84, 23.82], [11.56, 7.84, 23.82], [10.12, 3.04, 23.87], [7.22, 0.46, 25.12], [8.66, 5.19, 25.12], [11.57, 5.19, 25.12], [1.39, 2.33, 12.22]], "top_of_the_easiest_route_A": [[7.22, 4.83, 0.0], [4.34, 7.4, 1.47], [4.34, 7.4, 26.21], [13.0, 4.83, 0.0], [10.11, 7.4, 1.47], [10.11, 7.4, 26.21], [8.64, 9.56, 0.0], [4.34, 4.7, 0.0], [5.81, 9.56, 0.0], [2.9, 2.57, 1.35], [5.77, 2.57, 1.35], [7.22, 7.4, 1.39], [7.22, 7.4, 26.29], [5.77, 2.57, 26.32], [2.9, 2.57, 26.32], [14.42, 9.56, 0.0], [10.11, 4.7, 0.0], [11.59, 9.56, 0.0], [8.68, 2.57, 1.35], [11.55, 2.57, 1.35], [13.0, 7.4, 1.39], [13.0, 7.4, 26.29], [11.55, 2.57, 26.32], [8.68, 2.57, 26.32], [4.33, 0.41, 2.61], [1.44, 3.04, 3.84], [4.33, 5.63, 5.04], [7.22, 8.27, 6.31], [1.48, 1.34, 7.66], [4.25, 3.78, 8.89], [7.2, 6.56, 10.02], [4.27, 9.19, 11.18], [4.16, 2.22, 12.31], [1.43, 4.8, 13.87], [4.37, 2.22, 15.28], [4.34, 9.2, 16.46], [7.23, 6.57, 17.67], [4.35, 3.95, 18.88], [1.45, 1.33, 20.15], [7.23, 8.3, 21.37], [4.34, 5.67, 22.64], [1.45, 3.06, 23.84], [4.34, 0.42, 25.06], [10.11, 0.41, 2.62], [7.22, 3.04, 3.84], [10.1, 5.65, 5.05], [13.01, 8.23, 6.25], [7.19, 1.28, 7.56], [10.08, 3.95, 8.82], [12.99, 6.61, 10.01], [10.2, 9.32, 11.15], [9.99, 2.23, 12.38], [7.21, 4.78, 13.84], [10.15, 2.24, 15.3], [10.11, 9.21, 16.46], [13.01, 6.56, 17.68], [10.12, 3.95, 18.88], [7.23, 1.33, 20.14], [13.01, 8.3, 21.37], [10.12, 5.67, 22.64], [7.23, 3.06, 23.84], [10.12, 0.42, 25.06], [5.78, 5.18, 2.56], [2.88, 5.18, 2.55], [1.44, 0.46, 2.56], [4.33, 3.03, 3.82], [5.79, 7.83, 3.85], [2.89, 7.83, 3.84], [7.22, 5.65, 5.07], [5.79, 0.86, 5.06], [2.86, 0.85, 5.07], [2.89, 3.46, 6.32], [5.78, 3.48, 6.35], [4.36, 8.25, 6.27], [4.35, 1.27, 7.39], [5.74, 6.07, 7.57], [2.88, 6.02, 7.54], [3.04, 8.52, 8.62], [5.79, 8.74, 8.78], [1.36, 4.0, 8.81], [4.31, 6.51, 10.06], [7.2, 9.15, 11.29], [5.74, 4.41, 11.32], [2.8, 4.5, 11.35], [1.28, 2.24, 12.55], [2.85, 7.11, 12.52], [5.74, 7.03, 12.48], [-0.0, 0.05, 13.84], [4.32, 4.93, 13.84], [2.82, 0.04, 13.86], [5.77, 7.05, 15.18], [2.9, 7.04, 15.21], [1.48, 2.22, 15.27], [2.9, 4.42, 16.4], [5.8, 4.42, 16.39], [7.22, 9.15, 16.39], [4.34, 6.56, 17.65], [2.91, 1.77, 17.69], [5.79, 1.77, 17.68], [1.46, 3.94, 18.89], [2.89, 8.74, 18.91], [5.79, 8.74, 18.9], [5.78, 6.11, 20.14], [2.9, 6.11, 20.15], [4.34, 1.34, 20.15], [4.34, 8.29, 21.37], [2.9, 3.51, 21.38], [5.78, 3.51, 21.37], [5.79, 0.89, 22.61], [2.89, 0.89, 22.61], [7.23, 5.68, 22.63], [2.89, 7.85, 23.83], [5.78, 7.85, 23.83], [4.34, 3.06, 23.87], [1.45, 0.47, 25.12], [2.88, 5.19, 25.12], [5.79, 5.19, 25.12], [11.56, 5.18, 2.55], [8.66, 5.19, 2.56], [7.23, 0.46, 2.55], [10.11, 3.04, 3.82], [11.56, 7.83, 3.84], [8.66, 7.84, 3.86], [13.0, 5.64, 5.05], [11.56, 0.88, 5.1], [8.66, 0.87, 5.08], [8.65, 3.48, 6.32], [11.54, 3.47, 6.32], [10.1, 8.28, 6.3], [10.1, 1.32, 7.53], [11.53, 6.09, 7.53], [8.64, 6.09, 7.55], [8.66, 8.73, 8.79], [11.51, 8.61, 8.67], [7.18, 3.91, 8.83], [11.43, 1.78, 10.02], [8.6, 1.77, 9.99], [10.11, 6.58, 10.07], [13.3, 10.18, 10.07], [11.53, 4.44, 11.31], [8.63, 4.46, 11.3], [7.07, 2.2, 12.41], [8.67, 7.09, 12.48], [11.56, 7.11, 12.5], [5.78, 0.04, 13.82], [10.1, 4.95, 13.82], [8.6, 0.03, 13.84], [11.55, 7.05, 15.2], [8.67, 7.05, 15.18], [7.26, 2.2, 15.19], [8.67, 4.43, 16.39], [11.57, 4.43, 16.4], [13.01, 9.15, 16.4], [10.12, 6.57, 17.65], [8.68, 1.77, 17.68], [11.57, 1.77, 17.7], [7.23, 3.95, 18.89], [8.67, 8.74, 18.9], [11.57, 8.74, 18.91], [11.56, 6.11, 20.14], [8.68, 6.12, 20.14], [10.12, 1.34, 20.15], [10.12, 8.29, 21.37], [8.68, 3.51, 21.37], [11.56, 3.51, 21.37], [11.57, 0.89, 22.61], [8.67, 0.89, 22.61], [13.01, 5.68, 22.63], [8.67, 7.85, 23.83], [11.56, 7.85, 23.83], [10.12, 3.06, 23.87], [7.22, 0.47, 25.12], [8.66, 5.2, 25.13], [11.57, 5.19, 25.12], [2.62, 2.03, 10.16]]}, "run_times": ["search for forms and paths on the learned potential PET-MAD (175 atoms): 3,047 s on 16 vCPUs (AMD EPYC).", "r²SCAN relaxations of forms, paths and saddles in the DFT code, 29 runs (175 atoms): 15 to 169 s each on one H100.", "force constants on the learned potential PET-MAD, from which DFT's optimiser starts, 23 runs (175 atoms): 46 to 243 s each on 8 vCPUs (AMD EPYC, Intel Xeon).", "search for forms and paths on the learned potential PET-MAD, 15 runs (107 to 175 atoms): 4 to 501 s each on 8 vCPUs (AMD EPYC, Intel Xeon).", "r²SCAN single point, with a search for lower electronic states, in the DFT code, 17 runs (175 atoms): 38 to 86 s each on one H100.", "PBEsol stresses of the perfect crystal, for its lattice, in the DFT code (4 atoms): 5 s on 16 vCPUs (AMD EPYC).", "PBEsol single point, with a search for lower electronic states, in the DFT code, 6 runs (175 atoms): 18 to 21 s each on one H100.", "RPBE stresses of the perfect crystal, for its lattice, in the DFT code (4 atoms): 5 s on 16 vCPUs (AMD EPYC).", "RPBE single point, with a search for lower electronic states, in the DFT code, 6 runs (175 atoms): 19 to 20 s each on one H100.", "r²SCAN single point, with a search for lower electronic states, in the DFT code (176 atoms): 770 s on 16 vCPUs (AMD EPYC).", "PBEsol single point, with a search for lower electronic states, in the DFT code (176 atoms): 341 s on 16 vCPUs (AMD EPYC).", "RPBE single point, with a search for lower electronic states, in the DFT code (176 atoms): 274 s on 16 vCPUs (AMD EPYC).", "r²SCAN relaxations of forms, paths and saddles in the DFT code, 3 runs (107 atoms): 153 to 886 s each on 8 vCPUs (AMD EPYC, Intel Xeon).", "r²SCAN single point, with a search for lower electronic states, in the DFT code, 6 runs (107 to 108 atoms): 129 to 346 s each on 8 vCPUs (AMD EPYC, Intel Xeon).", "PBEsol single point, with a search for lower electronic states, in the DFT code, 3 runs (107 to 108 atoms): 71 to 197 s each on 8 vCPUs (AMD EPYC, Intel Xeon).", "RPBE single point, with a search for lower electronic states, in the DFT code, 3 runs (107 to 108 atoms): 58 to 95 s each on 8 vCPUs (AMD EPYC, Intel Xeon)."]}